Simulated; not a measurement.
{"formula": "EuZn2Si2O7", "space_group": "Cmcm", "property": "magnetic ground state among collinear orders", "method": {"name": "r²SCAN", "program": "dft", "known_error": "On compounds whose moments are Eu's in our tests, it told rightly whether a magnet has a net moment or is an antiferromagnet in 40 of 65, gave a net moment to 25 of the 51 antiferromagnets, and gave moments to all 6 that have no magnetic order. Its competing phases and elements may have used any of our builds. Put on one zero, their energies agreed within 0.13 meV per atom in nine of ten, but about one magnetic run in fifty ended in another state."}, "notes": ["The moments are spins alone, and a site's is that within a sphere whose radius is about 0.4 of its atom's shortest bond.", "r²SCAN can make the volume of a compound of divalent Eu 5% too small.", "r²SCAN can choose the wrong magnetic order in a metal."], "caution": "Some of these results are doubtful; see the notes after them.", "values": {"magnetic_order": "antiferromagnetic", "kind_of_order_is_decided_in_this_method": false, "net_moment_μB_per_formula_unit": 0.0, "site_moments_μB": {"Eu": [6.75, -6.75]}, "list_of_orders": [{"order": "spins opposed in none of the Eu–Eu pairs at 4.75 Å, all at 5.35 Å and half at 7.19 Å", "energy_meV_per_magnetic_atom": 0.0}, {"order": "parallel spins", "energy_meV_per_magnetic_atom": 0}, {"order": "spins opposed in all of the Eu–Eu pairs at 4.75 Å, none at 5.35 Å and half at 7.19 Å", "energy_meV_per_magnetic_atom": 0.0}, {"order": "spins opposed in none of the Eu–Eu pairs at 4.75 Å, none at 5.35 Å and all at 7.19 Å", "energy_meV_per_magnetic_atom": 0.0}, {"order": "the ground state's order (spins opposed in all of the Eu–Eu pairs at 4.75 Å, all at 5.35 Å and all at 7.19 Å)", "energy_meV_per_magnetic_atom": 0.2}]}, "structure": {"cell": {"a": 12.861, "b": 7.814, "c": 6.373}, "sites": [["Eu", "4c", 0, 0.2251, 0.25], ["Zn", "8e", 0.2843, 0, 0], ["Si", "8g", 0.1169, 0.8046, 0.25], ["O", "4c", 0, 0.901, 0.25], ["O", "8g", 0.1971, 0.967, 0.25], ["O", "16h", 0.1246, 0.3041, 0.536]], "relaxed_in": "r²SCAN", "starting_structure": "a guess, made by putting other elements into another crystal's structure, and relaxing or resizing it with learned potentials"}, "ground_state": {"method": "r²SCAN", "program": "dft", "energy_above_hull_meV_per_atom": 11}, "notes_on_the_results": {"notes": ["By their coarse meshes of k-points, the list's energies can be several meV off.", "The magnetic order is undecided, since the lowest states are too close to rank with confidence. One of them has a net moment of 7.0 μB per formula unit, and the values are for another. Spins are opposed in all of the Eu–Eu pairs at 4.75 Å and in all at 5.35 Å. The spins form alternating (001) layers, 3.2 Å apart.", "This is the lowest state found from seven collinear starts. The list's distances and energies, per Eu, are from rougher runs with fewer k-points, on the structure relaxed from parallel spins. With the full k-points, and relaxed only where that promised a gain, this state lies 0.2 meV per Eu below parallel spins. Relaxing this order promised next to no gain, so its structure is the one to which the parallel start relaxed. The order that is lowest in the list has no final run to set against this one, so the pattern of the opposed spins is in doubt. The list leaves out further states, from +0.1 up.", "r²SCAN puts europium's filled 4f states too high, which often closes a gap. In that functional the crystal's electrons nearly fill whole bands, so the real one may well be a semiconductor."]}}